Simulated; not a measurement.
{"material": "amorphous Al₅₆Si₄₄ oxide", "family": "silicate, aluminate and oxynitride glasses", "design": {"Al": 56, "Mg": 0, "Sr": 0, "La": 0, "Y": 0, "Sc": 0, "Ta": 0, "Ti": 0, "nitrogen": 0}, "nominal_atomic_percent": {"Al": 20.59, "Si": 16.18, "O": 63.23}, "method": "One small cell of this glass, which a learned potential quenched from the melt. r²SCAN in the DFT code relaxed the atoms without spin, in a cell whose volume the potential had set, and HSE06 was run on the result. A gap lies between a cell's highest filled and lowest empty levels at Γ, so tail and defect states count. The formation energy is from the elements' crystals and O₂ and N₂ molecules, with no correction. The quench is many orders of magnitude faster than any real melt's, and the glass has no hydrogen or pores, so a deposited film may be denser or lighter. This composition may crystallise or unmix when it is really melted.", "check_against_measurements": "None of these values has been checked against measurements.", "atoms_in_the_cell": {"Al": 16, "O": 50, "Si": 13}, "shows_crystalline_order": false, "formation_energy_ev_per_atom": -2.985, "r2scan_gap_ev": 4.275, "hse06_gap_ev": 5.364, "relaxation": {"converged": true, "steps": 5, "energy_change_ev": -0.065, "largest_force_left_ev_per_angstrom": 0.049}, "structure_from_the_learned_potential": {"cubic_cell_side_angstrom": 10.152, "positions_angstrom": {"Al": [[8.252, 2.37, 0.637], [4.977, 2.123, 1.821], [7.516, 5.641, 9.964], [4.117, 1.376, 4.792], [0.845, 1.08, 4.625], [0.053, 7.411, 8.81], [9.97, 4.706, 0.535], [1.211, 3.842, 8.036], [6.11, 6.484, 2.945], [1.286, 6.127, 3.227], [8.668, 6.795, 2.252], [2.965, 0.195, 10.106], [5.863, 9.561, 2.386], [7.273, 9.57, 9.412], [8.71, 6.01, 5.238], [5.46, 1.903, 9.432]], "O": [[1.451, 1.437, 2.955], [10.138, 2.892, 1.066], [6.354, 0.745, 8.421], [8.681, 1.106, 9.579], [1.548, 5.003, 6.843], [3.355, 9.075, 1.017], [2.395, 4.828, 3.337], [8.243, 4.116, 0.365], [8.107, 7.057, 6.444], [9.115, 0.903, 2.026], [7.744, 2.031, 6.563], [8.542, 4.359, 5.623], [4.878, 5.097, 6.612], [9.688, 3.365, 7.859], [1.062, 0.613, 0.297], [4.679, 3.763, 2.278], [5.541, 7.568, 6.0], [2.232, 7.563, 2.93], [4.827, 0.83, 3.082], [0.615, 0.522, 7.778], [10.092, 5.709, 2.075], [9.204, 6.199, 9.667], [9.247, 8.397, 2.213], [4.858, 5.671, 4.1], [0.653, 7.44, 7.165], [6.47, 2.191, 0.79], [6.45, 9.641, 0.761], [5.28, 1.061, 5.991], [7.738, 6.418, 3.766], [3.437, 6.342, 1.014], [6.813, 8.188, 8.449], [9.376, 8.962, 9.224], [2.413, 0.837, 5.684], [6.265, 5.519, 8.849], [5.084, 3.246, 8.49], [1.413, 4.695, 9.76], [4.072, 1.515, 0.381], [3.618, 5.504, 8.762], [7.105, 6.38, 1.413], [4.996, 7.902, 2.606], [7.271, 9.622, 3.407], [0.018, 2.319, 5.459], [3.877, 3.064, 4.613], [7.274, 9.571, 6.373], [1.61, 7.271, 9.613], [0.396, 6.33, 4.815], [9.864, 9.957, 4.275], [3.063, 0.082, 8.37], [2.961, 6.827, 5.694], [2.292, 2.516, 7.873]], "Si": [[6.921, 8.041, 6.847], [2.539, 5.994, 9.827], [2.167, 1.005, 7.38], [6.658, 0.864, 6.756], [1.416, 6.437, 6.195], [8.838, 9.707, 3.074], [3.421, 7.747, 1.886], [4.992, 4.806, 8.218], [0.491, 1.491, 1.693], [10.037, 0.297, 9.189], [4.522, 6.346, 5.688], [9.047, 3.028, 6.38], [3.856, 4.261, 3.572]]}}, "structure_relaxed_by_dft": {"cubic_cell_side_angstrom": 10.152, "positions_angstrom": {"Al": [[8.26, 2.394, 0.619], [4.987, 2.135, 1.814], [7.499, 5.665, 9.936], [4.133, 1.395, 4.81], [0.851, 1.06, 4.636], [0.053, 7.437, 8.808], [9.966, 4.714, 0.522], [1.231, 3.85, 8.02], [6.112, 6.475, 2.951], [1.281, 6.143, 3.234], [8.659, 6.773, 2.236], [2.968, 0.2, 10.099], [5.869, 9.566, 2.399], [7.252, 9.542, 9.419], [8.705, 5.99, 5.242], [5.46, 1.892, 9.417]], "O": [[1.452, 1.426, 2.953], [10.119, 2.886, 1.082], [6.352, 0.717, 8.422], [8.686, 1.14, 9.564], [1.521, 5.027, 6.831], [3.361, 9.101, 1.037], [2.39, 4.83, 3.313], [8.242, 4.139, 0.357], [8.095, 7.03, 6.451], [9.111, 0.883, 2.041], [7.778, 2.015, 6.588], [8.575, 4.344, 5.638], [4.858, 5.093, 6.604], [9.715, 3.361, 7.871], [1.06, 0.622, 0.296], [4.693, 3.78, 2.281], [5.539, 7.564, 5.996], [2.229, 7.577, 2.928], [4.844, 0.856, 3.083], [0.627, 0.516, 7.782], [10.092, 5.703, 2.072], [9.195, 6.225, 9.668], [9.25, 8.368, 2.242], [4.84, 5.667, 4.102], [0.652, 7.483, 7.163], [6.476, 2.205, 0.776], [6.454, 9.612, 0.778], [5.299, 1.072, 5.998], [7.735, 6.401, 3.762], [3.441, 6.354, 1.003], [6.816, 8.157, 8.453], [9.357, 8.981, 9.241], [2.43, 0.82, 5.681], [6.246, 5.501, 8.831], [5.066, 3.223, 8.462], [1.405, 4.695, 9.759], [4.078, 1.521, 0.379], [3.6, 5.481, 8.756], [7.09, 6.382, 1.404], [5.0, 7.897, 2.606], [7.271, 9.622, 3.423], [0.054, 2.306, 5.484], [3.837, 3.071, 4.617], [7.282, 9.559, 6.371], [1.604, 7.274, 9.623], [0.393, 6.348, 4.815], [9.869, 9.937, 4.294], [3.084, 0.095, 8.366], [2.953, 6.84, 5.688], [2.304, 2.521, 7.832]], "Si": [[6.926, 8.034, 6.842], [2.533, 5.993, 9.828], [2.175, 1.003, 7.377], [6.681, 0.857, 6.755], [1.408, 6.465, 6.197], [8.843, 9.681, 3.094], [3.417, 7.75, 1.88], [4.972, 4.788, 8.202], [0.475, 1.479, 1.705], [10.025, 0.313, 9.183], [4.506, 6.355, 5.694], [9.079, 3.015, 6.396], [3.846, 4.263, 3.569]]}}, "run_times": ["a learned potential's quench at 7 K/ps in LAMMPS, 4 melts to a run, 4 runs (397 to 400 atoms): 3,171 to 3,576 s each on 4 vCPUs (AMD EPYC).", "a learned potential's quench of 6 small cells in LAMMPS (79 atoms): 271 s on 4 vCPUs (Intel Xeon).", "r²SCAN relaxation, 6 runs (76 to 79 atoms): 15 to 21 s each on 16 vCPUs (AMD EPYC).", "r²SCAN single point, 6 runs (76 to 79 atoms): 4 to 7 s each on 16 vCPUs (AMD EPYC, Intel Xeon).", "HSE06 single point, 6 runs (76 to 79 atoms): 11 to 58 s each on 16 vCPUs (AMD EPYC, Intel Xeon)."]}